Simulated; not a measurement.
{"formula": "CaBi6O4(AsO4)4", "space_group": "P-1", "property": "effective masses", "method": {"name": "r²SCAN without spin–orbit coupling or phonons, as the bare bands' conductivity masses, averaged over each edge's carriers at 300 K", "program": "The DFT code and BoltzTraP2 26.3.1"}, "notes": ["A carrier's mass is the harmonic mean over directions.", "The distance to the next band is the least at one k-point, among the states within 0.1 eV of the edge.", "Spin–orbit coupling on its heavy atoms can change the masses markedly.", "Coordinates of k are in the reciprocal axes of the conventional cell.", "The remaining notes are on the crystal's structure and ground state.", "With spin–orbit coupling a gap in r²SCAN is usually too narrow, so it needn't be nearer the real one than the gap without."], "caution": "Some of these results are doubtful; see the notes after them.", "structure": {"cell": {"a": 7.041, "b": 7.802, "c": 9.405, "alpha": 106.42, "beta": 94.59, "gamma": 112.38}, "sites": [["Ca", "1a", 0, 0, 0], ["Bi", "2i", 0.1939, 0.7103, 0.6722], ["Bi", "2i", 0.3428, 0.131, 0.5168], ["Bi", "2i", 0.4308, 0.7921, 0.0769], ["As", "2i", 0.0522, 0.2696, 0.763], ["As", "2i", 0.34, 0.3892, 0.2536], ["O", "2i", 0.0659, 0.8077, 0.4224], ["O", "2i", 0.1058, 0.2267, 0.2669], ["O", "2i", 0.1141, 0.831, 0.1335], ["O", "2i", 0.1565, 0.5185, 0.8346], ["O", "2i", 0.2396, 0.1817, 0.7572], ["O", "2i", 0.3295, 0.9084, 0.8966], ["O", "2i", 0.3401, 0.2985, 0.0675], ["O", "2i", 0.3524, 0.6192, 0.3065], ["O", "2i", 0.4504, 0.9711, 0.6335], ["O", "2i", 0.4601, 0.6123, 0.6351]], "relaxed_in": "r²SCAN", "starting_structure": "a guess, made by putting other elements into another crystal's structure, and relaxing or resizing it with learned potentials"}, "values": {"electron_mass_mₑ": 1.3, "electron_masses_by_direction_mₑ": {"at 9° from [10−1]": 0.84, "at 27° from the normal to the bc plane": 1.2, "at 14° from the normal to the ac plane": 4.2}, "electron_density_of_states_mass_mₑ": 2.6, "effective_density_of_conduction_states_at_300_K_per_cm3": 1.1e+20, "conduction_bottom_at": "near k = (0.42, 0.09, −0.12)", "distance_to_the_next_conduction_band_eV": 0.07, "hole_mass_mₑ": 6.4, "hole_masses_by_direction_mₑ": {"at 14° from [101]": 3.9, "at 11° from [110]": 7.4, "at 10° from [1−1−1]": 13}, "hole_density_of_states_mass_mₑ": 11, "effective_density_of_valence_states_at_300_K_per_cm3": 9e+20, "valence_top_at": "near k = (0.22, 0.35, −0.32)", "distance_to_the_next_valence_band_eV": 0.01}, "ground_state": {"method": "r²SCAN", "program": "dft", "energy_above_hull_meV_per_atom": 0, "magnetic_order": "none"}, "notes_on_the_results": {"notes": ["HSE06 puts the conduction bottom at zone-boundary point k = (0.5, −0.5, 0), so the electrons' masses may differ from these.", "The remaining notes are on the crystal's structure and ground state.", "The ground state's band edges weren't searched for again with spin–orbit coupling, so its gap with that may be too wide.", "Without spin–orbit coupling, a wide gap in r²SCAN of an oxide of Bi is typically within about 10% of the measured edge of absorption."], "on_the_method": {"known_error": "We have no test on bands as narrow as its holes', whose masses depend strongly on the functional, and whose real carriers often hop as small polarons."}}, "run_times": {"this_property": ["r²SCAN single point with band energies, 7 runs (31 atoms, 24 k-points): from 8 s (bands at 2 k-points) to 63 s (bands at 320 k-points) on 16 vCPUs (AMD EPYC), summing to 4.1 min.", "BoltzTraP2, band interpolation and Boltzmann transport (31 atoms, 9 bands, 596 irreducible k-points): 27 s on 4 vCPUs (AMD EPYC).", "Together these used 67 vCPU-minutes."]}}